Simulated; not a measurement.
{"formula": "Y5PSe5", "space_group": "C2/m", "property": "orbital make-up of the electronic states", "method": {"name": "r²SCAN+rVV10, with Löwdin's projections of the states", "program": "our DFT code", "known_error": "In our tests on 61 crystals, our DFT code and VASP agreed within 0.05 eV on a centre and 1 point on a share nine times in ten, but another choice of orbitals often changes a share by 10 to 60% of itself, and typically moves a centre by 0.1 eV, or by 0.3 for an early metal's d and 0.7 for a metal's p."}, "notes": ["Our DFT code projects the states on free atoms' orbitals, made orthogonal by Löwdin's method, and our own script averages over energy, so counts and shares are approximate.", "A shell's centre is the mean energy of the middle 80% of its filled states, over all its element's atoms, and its marks are the means around their 10% and 90% points. Its count includes its share of the bonds, so a formally empty shell has one too.", "Energies are from the Fermi level, and states are counted down to −17 eV. A shell may have gaps between its marks, so its centre is a mean and needn't be a level. Weight in a distant band can pull a mark far out, and the centre too.", "Densities of states are of both spins, and are converged to about 5%, except beside narrow peaks and in dips. Those at the Fermi level are averaged over about 0.1 eV, so beside a steep edge they take in its tail.", "The rest of the states lies in shells that aren't named, such as most elements' outer s, or in no orbital, as between the atoms. Most metals' empty p shells aren't projected on, so their neighbours' counts and shares take in part of that weight.", "The d shell of Y is wide enough to take in part of the neighbours' states, so its weight in the filled states and at the Fermi level can be too high.", "These states are calculated without spin–orbit coupling, which would split Se 4p."], "structure": {"cell": {"a": 12.8, "b": 5.703, "c": 8.048, "beta": 108.42}, "sites": [["Y", "2a", 0, 0, 0], ["Y", "4i", 0.3397, 0, 0.6725], ["Y", "4i", 0.3421, 0, 0.1683], ["P", "2b", 0, 0.5, 0], ["Se", "2d", 0, 0.5, 0.5], ["Se", "4i", 0.1682, 0, 0.8332], ["Se", "4i", 0.1693, 0, 0.3347]], "relaxed_in": "r²SCAN+rVV10", "starting_structure": "a guess, made by putting other elements into another crystal's structure, and relaxing or resizing it with learned potentials"}, "values": {"filled_shells": {"Y 4d": {"electrons_per_atom": 2.0, "centre_eV": null, "lower_mark_eV": null, "upper_mark_eV": -0.5}, "P 3p": {"electrons_per_atom": 4.0, "centre_eV": -3.47, "lower_mark_eV": -4.9, "upper_mark_eV": -2.7}, "Se 4p": {"electrons_per_atom": 4.7, "centre_eV": -4.23, "lower_mark_eV": -5.5, "upper_mark_eV": -2.8}}, "states_at_the_fermi_level_per_eV_per_atom": 0.28, "mean_states_per_eV_per_atom_in_ranges_from_the_fermi_level": {"−1.5 to 0 eV": 0.12, "−0.3 to 0 eV": 0.25, "0 to 0.3 eV": 0.3, "0 to 1.5 eV": 0.42}, "shares_at_the_fermi_level_percent": {"Y 4d": 84, "Se 4p": 9, "P 3p": 2, "the rest": 5}, "states_at_the_fermi_level_per_eV_per_atom_of_its_element": {"Y 4d": 0.53, "P 3p": 0.057, "Se 4p": 0.054}}, "ground_state": {"method": "r²SCAN+rVV10", "program": "our DFT code", "energy_above_hull_meV_per_atom": 0, "magnetic_order": "none"}, "notes_on_the_results": {"notes": ["Part of Y 4d lies far down, among the s bands, which pull its lower mark down to −11.0 eV, and can pull its centre too, which comes out at −4.12 eV, so neither is given as a value.", "Within 1.5 eV of the Fermi level the density of states, per eV and atom and averaged over about 0.1 eV, is highest (0.76) at the upper end of that range. Unaveraged, it is under 0.002, as in a gap or a very light band, from about −2.14 to −1.14 eV."]}, "run_times": {"this_property": ["Our DFT code, r²SCAN+rVV10 single point with density of states (11 atoms, 245 k-points, 1,521-point k-mesh for the density of states): 61 s on 16 vCPUs (AMD EPYC)."]}}